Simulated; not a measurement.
{"formula": "Ba2TaAs3", "space_group": "Cmcm", "property": "phonon spectrum", "method": {"name": "harmonic phonons by finite displacements in r²SCAN+rVV10", "program": "Our DFT code for the forces and phonopy 4.13 for the interpolation, with our own scripts for the force constants and sums", "known_error": "In our tests of r²SCAN, 11 of 136 crystals with a measured structure had an imaginary mode, and in 7 crystals whose lowest mode was at 20i to 73i cm⁻¹, VASP's lay within 9 cm⁻¹ of it."}, "notes": ["The electrons are smeared by 0.15 eV, which weakens any anomaly that comes from the Fermi surface.", "The zone's boundary is listed only where a wave doubles the cell.", "The k-points can move a metal's low modes far: in our tests a denser mesh raised one by half in one metal, and made a large imaginary one real in another.", "A negative frequency is an imaginary one.", "Wavevectors q are in the reciprocal axes of the conventional cell.", "The values leave out spin–orbit coupling."], "caution": "Some of these results are doubtful; see the notes after them.", "structure": {"cell": {"a": 12.879, "b": 9.134, "c": 5.756}, "sites": [["Ba", "8g", 0.1458, 0.1691, 0.25], ["Ta", "4c", 0, 0.5843, 0.25], ["As", "4c", 0, 0.8534, 0.25], ["As", "8e", 0.3442, 0, 0]], "relaxed_in": "r²SCAN+rVV10", "starting_structure": "a guess, made by putting other elements into another crystal's structure, and relaxing or resizing it with learned potentials"}, "values": {"has_imaginary_modes": null, "highest_frequency_cm-1": 260, "optical_frequencies_at_gamma_cm-1": [44, 68, 77, 80, 81, 84, 84, 85, 86, 96, 98, 104, 106, 109, 111, 113, 114, 119, 120, 130, 136, 138, 152, 152, 159, 203, 207, 218, 233, 241, 249, 250, 256], "frequencies_at_zone_boundary_cm-1": {"q = (1/2, 1/2, 1/2)": [-13, -13, 55, 55, 64, 64, 66, 66, 77, 77, 82, 82, 94, 94, 95, 95, 104, 104, 106, 106, 125, 125, 133, 133, 135, 135, 185, 185, 195, 195, 218, 218, 237, 237, 251, 251], "q = (1, 0, 1/2)": [29, 29, 45, 45, 64, 64, 71, 71, 75, 75, 78, 78, 92, 92, 97, 97, 102, 102, 106, 106, 126, 126, 134, 134, 136, 136, 183, 183, 194, 194, 219, 219, 238, 238, 250, 250], "q = (1/2, 1/2, 0)": [39, 40, 43, 60, 66, 67, 72, 78, 78, 81, 82, 84, 85, 89, 98, 104, 108, 109, 114, 116, 121, 122, 133, 133, 144, 154, 155, 159, 203, 205, 219, 233, 242, 244, 250, 260], "q = (0, 0, 1/2)": [42, 42, 59, 59, 63, 63, 70, 70, 80, 80, 82, 82, 84, 84, 95, 95, 101, 101, 103, 103, 125, 125, 136, 136, 138, 138, 186, 186, 195, 195, 220, 220, 237, 237, 250, 250], "q = (1, 0, 0)": [44, 46, 51, 53, 59, 61, 70, 77, 77, 80, 89, 94, 96, 97, 98, 101, 103, 111, 114, 115, 116, 121, 129, 137, 142, 151, 155, 159, 204, 206, 220, 233, 241, 248, 250, 258]}, "dispersion_cm-1": {"(ζ, 0, 0)": {"ζ = 0": [0, 0, 0, 44, 68, 77, 80, 81, 83, 84, 85, 86, 95, 98, 104, 106, 109, 111, 113, 114, 119, 120, 130, 136, 138, 152, 153, 159, 203, 207, 218, 233, 241, 249, 250, 256], "ζ = 1/2*": [25, 30, 45, 50, 67, 68, 72, 74, 79, 80, 89, 90, 96, 98, 100, 105, 106, 112, 114, 118, 118, 120, 130, 136, 140, 152, 154, 159, 204, 205, 219, 233, 241, 249, 249, 258], "ζ = 1": [44, 46, 51, 53, 59, 61, 70, 77, 77, 80, 89, 94, 96, 97, 98, 101, 103, 111, 114, 115, 116, 121, 129, 137, 142, 151, 155, 159, 204, 206, 220, 233, 241, 248, 250, 258]}, "(0, ζ, 0)": {"ζ = 0": [0, 0, 0, 44, 68, 77, 80, 81, 83, 84, 85, 86, 95, 98, 104, 106, 109, 111, 113, 114, 119, 120, 130, 136, 138, 152, 153, 159, 203, 207, 218, 233, 241, 249, 250, 256], "ζ = 1/2*": [30, 41, 44, 58, 63, 66, 70, 75, 80, 86, 87, 88, 89, 95, 96, 103, 105, 109, 109, 116, 122, 122, 133, 134, 144, 154, 155, 159, 204, 206, 219, 233, 242, 244, 250, 260], "ζ = 1": [44, 46, 51, 53, 59, 61, 70, 77, 77, 80, 89, 94, 96, 97, 98, 101, 103, 111, 114, 115, 116, 121, 129, 137, 142, 151, 155, 159, 204, 206, 220, 233, 241, 248, 250, 258]}, "(0, 0, ζ)": {"ζ = 0": [0, 0, 0, 44, 68, 77, 80, 81, 83, 84, 85, 86, 95, 98, 104, 106, 109, 111, 113, 114, 119, 120, 130, 136, 138, 152, 153, 159, 203, 207, 218, 233, 241, 249, 250, 256], "ζ = 1/4*": [16, 32, 36, 50, 69, 72, 78, 80, 80, 81, 81, 89, 90, 94, 94, 103, 104, 105, 107, 108, 120, 131, 132, 132, 139, 146, 167, 168, 200, 210, 212, 233, 234, 245, 249, 253], "ζ = 1/2": [42, 42, 59, 59, 63, 63, 70, 70, 80, 80, 82, 82, 84, 84, 95, 95, 101, 101, 103, 103, 125, 125, 136, 136, 138, 138, 186, 186, 195, 195, 220, 220, 237, 237, 250, 250]}}, "density_of_states": {"bin_width_cm-1": 20, "percent_of_modes": [1, 2, 8, 15, 17, 13, 13, 5, 3, 3, 7, 5, 9, 0], "percent_imaginary": 1.3}, "mean_frequency_cm-1": null, "zero_point_energy_meV_per_atom": null, "vibrational_entropy_J_per_K_mol_atoms": null, "isochoric_heat_capacity_J_per_K_mol_atoms": null}, "ground_state": {"method": "r²SCAN+rVV10", "program": "our DFT code", "energy_above_hull_meV_per_atom": 0, "magnetic_order": "none"}, "notes_on_the_results": {"notes": ["The force constants are from frozen waves at 6 distinct wavevectors, on a superlattice that is at least 11 Å across. The softest waves were calculated again with more k-points. One more wave was calculated, where the interpolation was imaginary. One further wave was calculated apart, and the interpolation doesn't use it.", "It isn't settled whether any mode is imaginary. The lowest calculated mode is 13i cm⁻¹ at q = (1/2, 1/2, 1/2). That mode's stiffness is within the calculation's noise of zero. It has 43% of its kinetic energy on As, 30% on Ta and 28% on Ba. As moves furthest.", "The sums over the modes don't count as values, since they need every mode to be real, which is in doubt. With every imaginary mode, which is 1.3% of all, taken as a real one of the same size, the sums over the zone give a mean frequency of 126 cm⁻¹, a zero-point energy of 23.5 meV per atom, and at 298 K an entropy of 41.4 and a heat capacity of 24.0 J/(K·mol of atoms).", "The dispersion's lines are in the reciprocal axes of the conventional cell, and run from Γ up to the wave that doubles the primitive cell. A point with * is interpolated, which is least sure for the lowest branches, and can make a real mode imaginary. Here the interpolation may well make the lowest modes too soft."]}, "run_times": {"this_property": ["Our DFT code, r²SCAN+rVV10 single point, 115 runs: from 9 s (12 atoms, 192 k-points) to 2.2 min (24 atoms, 256 k-points) on 16 vCPUs (AMD EPYC), summing to 2.5 h.", "phonopy, phonon spectrum and thermal properties from given force constants (12 atoms): 1 s on 4 vCPUs (AMD EPYC).", "phonopy, phonon density of states from given force constants (12 atoms): 1 s on 4 vCPUs (AMD EPYC).", "phonopy, phonon dispersion from given force constants (12 atoms): 2 s on 4 vCPUs (AMD EPYC).", "Together these used 40 vCPU-hours."]}}